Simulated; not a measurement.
{"property": "nucleation of a metal on a surface: a small cluster, flat against heaped", "metal": "Rh", "atoms": 3, "substrate": "α-cristobalite SiO₂(101) with 2.4 OSiMe₃ and 2.4 OH per nm²", "series": ["Rh clusters on α-cristobalite SiO₂(101) with 2.4 OSiMe₃ and 2.4 OH per nm², by the number of atoms", "Clusters of 3 atoms on α-cristobalite SiO₂(101) with 2.4 OSiMe₃ and 2.4 OH per nm², by the metal", "Clusters of 3 Rh atoms, by the substrate"], "slab": "The slab was cut from the bulk crystal, with two sheets of tetrahedra. Its lowest layers are held at the bulk's places, and their cut bonds are capped with H. Its top was annealed with the learned potential PET-MAD-S 1.6, and r²SCAN+rVV10 then chose among several forms. SiMe₃ took the place of H in half of the silanols. Its cell has 160 atoms. The groups are crowded, and this is one of several ways to place them.", "method": "Plane-wave PAW DFT, with a dipole correction, a 2×2 k-mesh and 0.03 eV of Gaussian smearing, from which the energies are extrapolated to none. r²SCAN+rVV10 (cutoff 570 eV) chose the structures. PBEsol (510 eV) and rev-vdW-DF2 (510 eV) relaxed those again wherever they give a value, with no wider search. All are on r²SCAN+rVV10's lattice. In the DFT code each final energy had a search for lower electronic states with collinear spins, which doesn't try every magnetic order. There is no spin–orbit, zero-point or thermal term, and no vibrations were calculated. The free atom is in each method's lowest state, which needn't be the real atom's.", "search": "The learned potentials PET-MAD-S v1.6.0 and PET-OMat-S v1.0.0 (with D3) and a third one relaxed 474 random, grown and altered starts, some of them as deep as the lone adatom, and any that split or came within 4.3 Å of its periodic image was dropped. r²SCAN+rVV10 at 450 eV on a 1×1 k-mesh shifted off Γ began to relax 35 of their low structures, and went on with 10, of which 3 had the full settings. A potential also chose some of the relaxations' steps, but every structure here ends on DFT's own forces (at most 0.06 eV/Å, or 0.08 in the other relaxed methods).", "definitions": "A cluster is heaped if an atom sits on top of others, or stands over 1.2 Å above one and clearly further from the slab, so an upright one counts. Any other is called flat, and can be tilted, puckered or even three-dimensional. Either may be a saddle. One under which a bond of the slab has parted counts apart, as reacted. Reactions, alloying and defects weren't searched for. But for their difference, the energies are of the lower of flat and heaped, and a positive binding is a gain.", "known_errors": "This method missed our own marks against measurements. In r²SCAN+rVV10, dimers' binding on metals had a median error of 47% (0.09 eV; always guessing the measured median gives 34%), too strong in 6 of 14, with the right sign in 10 of 11 changes over 0.1 eV. Lone atoms' binding, nearly all on metals, had a median error of 26% (0.53 eV; always guessing the measured median gives 15%), too strong in 21 of 26, with the right sign in 48 of 62 changes over 0.1 eV. Whether the flat cluster of six is the lower gave the observed wetting in 50 of 59 pairs, and wrongly said 'wets' in 9 and 'does not wet' in 0, while guessing that metals alone are wetted gets 50. No nitride, silica or passivated face was among these. A search of twice the effort from another seed, on 25 random pairs of this sort, ended over 0.1 eV lower for 8 of 129 structures and as much higher for 1 (by at most 1.2 eV, or 11% of that one's binding against free atoms). It found 6 forms that the first hadn't, and missed 3. With a denser mesh (and a metal one layer thicker) or a wider sheet, the binding per atom of 12 clusters of four against free atoms moved by at most 0.09 eV (2%). Heaped less flat moved by at most 0.11 eV (10% of its mean size), but for one case whose new search missed the lowest heap, by 2.0 eV.", "doubts": ["Some of these results are doubtful; see the notes after them."], "note": "Its flat form's atoms differ in height by 1.0 Å, so that form isn't a level layer.", "energies_eV": {"heaped less flat, for the whole cluster (positive if flat is lower)": {"r²SCAN+rVV10": 0.15, "rev-vdW-DF2": 0.1}, "binding per atom, against lone adatoms": {"r²SCAN+rVV10": 0.86, "PBEsol": 0.73, "rev-vdW-DF2": 0.98}, "binding of the last atom, against a lone adatom": {"r²SCAN+rVV10": 1.41, "rev-vdW-DF2": 1.52}, "energy per atom over the bulk metal": {"r²SCAN+rVV10": 3.17, "PBEsol": 3.39, "rev-vdW-DF2": 3.23}, "binding per atom, against free atoms": {"r²SCAN+rVV10": 2.62, "PBEsol": 3.28, "rev-vdW-DF2": 2.89}}, "agreement_on_the_sign": {"heaped less flat, for the whole cluster (positive if flat is lower)": "all 2 methods agree", "binding per atom, against lone adatoms": "all 3 methods agree"}, "changes_of_form": ["In PBEsol the heaped cluster became flat."], "reacted_over_the_lowest_intact_in_r²SCAN+rVV10_eV": -1.88, "structures_in_r²SCAN+rVV10": {"surface_cell_ang": [[12.86, 0.0], [-2.05, 12.69]], "flat": {"shape": "planar", "raised_atoms": 0, "distances_between_neighbours_ang": [2.37, 2.37, 2.39], "each_atom's_nearest_in_the_slab_ang": ["H 2.03, H 2.22, C 2.54", "O 2.24", "H 2.12, H 2.18, H 2.27, C 2.52, O 2.53"], "heights_over_the_clean_slab's_highest_atom_but_H_ang": [-0.68, -1.64, -1.35], "largest_move_of_a_slab_atom_but_H_ang": 0.95, "bader_charge_e": 0.1, "atoms'_Hirshfeld_moments_muB": [1.0, 1.1, 0.9], "moment_of_the_cell_muB": 3.0, "highest_filled_and_lowest_empty_level_on_the_mesh_from_the_vacuum_eV": [-3.66, -2.85], "binding_within_the_cluster_lifted_off_and_frozen_eV": 5.64, "binding_of_that_frozen_cluster_to_the_slab_eV": 2.22, "distance_to_its_periodic_image_ang": 10.5, "atoms_from_its_middle_ang": ["Rh -0.03 -1.26 0.54", "Rh -1.16 0.58 -0.42", "Rh 1.19 0.68 -0.13"], "nearest_slab_atoms_ang": ["H -1.05 -2.88 -0.15", "H 2.96 0.00 0.83", "H 3.16 0.30 -0.96", "H -1.78 -2.31 1.44", "O -1.80 1.83 -2.16", "H 1.47 -1.09 -1.52", "H 1.16 2.64 1.38", "C 3.67 0.26 0.02", "O 2.17 2.63 -1.41", "C -1.77 -3.11 0.68", "H -3.09 -1.02 -1.27", "H -2.00 2.77 -2.07", "H 4.13 1.23 0.22", "H -3.79 -0.74 0.32", "C 2.14 3.13 1.41", "H 2.85 2.43 1.85", "O 2.17 -1.57 -2.06", "H -1.46 -4.04 1.15", "H -1.54 3.58 0.80", "O -0.89 -0.22 -3.59", "C -3.86 -1.38 -0.57", "Si -1.72 1.15 -3.67"]}, "heaped": {"shape": "planar", "raised_atoms": 1, "distances_between_neighbours_ang": [2.34, 2.37, 2.39], "each_atom's_nearest_in_the_slab_ang": ["H 2.19, O 2.28", "H 2.10, O 2.47, C 2.58", "H 2.71, H 2.86, H 3.01"], "heights_over_the_clean_slab's_highest_atom_but_H_ang": [-1.71, -2.02, -0.13], "largest_move_of_a_slab_atom_but_H_ang": 0.47, "bader_charge_e": 0.09, "atoms'_Hirshfeld_moments_muB": [1.0, 0.8, 1.2], "moment_of_the_cell_muB": 3.0, "highest_filled_and_lowest_empty_level_on_the_mesh_from_the_vacuum_eV": [-3.77, -2.95], "binding_within_the_cluster_lifted_off_and_frozen_eV": 5.64, "binding_of_that_frozen_cluster_to_the_slab_eV": 2.07, "distance_to_its_periodic_image_ang": 10.5, "atoms_from_its_middle_ang": ["Rh -0.32 1.26 -0.42", "Rh -0.37 -1.11 -0.73", "Rh 0.69 -0.15 1.15"], "nearest_slab_atoms_ang": ["H 0.16 -2.94 0.16", "H 0.07 3.15 0.60", "O -1.13 2.58 -2.09", "H 1.90 -0.41 -1.42", "O -1.29 -1.66 -2.96", "H 0.84 -3.22 -1.48", "C 0.18 -3.64 -0.70", "H 2.64 1.73 1.11", "H -0.81 -3.80 -1.11", "H -2.01 -2.11 1.31", "H -1.49 3.46 -1.89", "C 0.54 4.13 0.40", "O -0.24 0.70 -3.64", "Si -0.35 -0.86 -4.03", "O -2.94 -3.08 -1.47", "O 2.70 -0.47 -2.00"]}, "reacted": {"shape": "planar", "distances_between_neighbours_ang": [2.55, 2.57, 2.82], "each_atom's_nearest_in_the_slab_ang": ["C 1.97, C 2.05, Si 2.25", "H 1.67, O 2.20, Si 2.21", "H 1.71, C 1.96"], "heights_over_the_clean_slab's_highest_atom_but_H_ang": [-1.24, -1.86, -0.15], "slab_bonds_parted": {"C–H": 1, "C–Si": 2}, "largest_move_of_a_slab_atom_but_H_ang": 3.35, "bader_charge_e": -0.37, "atoms'_Hirshfeld_moments_muB": [0.3, 0.2, 0.4], "moment_of_the_cell_muB": 1.0, "highest_filled_and_lowest_empty_level_on_the_mesh_from_the_vacuum_eV": [-3.8, -2.78], "distance_to_its_periodic_image_ang": 10.6, "atoms_from_its_middle_ang": ["Rh -0.59 1.45 -0.16", "Rh 1.25 -0.59 -0.78", "Rh -0.65 -0.86 0.93"], "nearest_slab_atoms_ang": ["H 1.05 -0.88 0.85", "C -0.37 0.91 1.73", "C -1.71 3.09 0.38", "H -2.35 -1.88 0.19", "O 2.72 -1.17 -2.31", "Si 1.65 1.55 -0.38", "O -1.37 1.99 -2.28", "H -1.10 -3.16 0.42", "C -2.14 -2.87 0.65", "H -1.24 1.13 2.36", "H -2.75 2.72 0.45", "H -1.68 3.88 -0.39", "H -2.28 -2.82 1.74", "H 0.56 1.12 2.27", "H -1.43 3.52 1.33", "H 3.61 -1.01 -1.98", "H -1.85 2.82 -2.14", "H 4.06 -0.40 0.60", "H 0.92 -3.77 -1.19", "H 1.82 -3.64 0.31", "O 2.29 2.44 -1.67"]}}, "lone_adatom": {"binding_against_the_free_atom_eV": {"r²SCAN+rVV10": 1.76, "PBEsol": 2.56, "rev-vdW-DF2": 1.9}, "in_r²SCAN+rVV10": {"each_atom's_nearest_in_the_slab_ang": ["H 1.83, H 2.07, O 2.20, C 2.26, Si 2.35, C 2.44"], "heights_over_the_clean_slab's_highest_atom_but_H_ang": [-1.98], "largest_move_of_a_slab_atom_but_H_ang": 0.59, "bader_charge_e": 0.02, "atoms'_Hirshfeld_moments_muB": [0.8], "moment_of_the_cell_muB": 1.0, "highest_filled_and_lowest_empty_level_on_the_mesh_from_the_vacuum_eV": [-3.97, -2.27]}}, "free_atom's_unpaired_electrons": {"r²SCAN+rVV10": 3.0, "PBEsol": 3.0, "rev-vdW-DF2": 3.0, "HSE06+D3(BJ)": 3.0}, "bulk_metal_cohesive_energy_eV": {"r²SCAN+rVV10": 5.79, "PBEsol": 6.67, "rev-vdW-DF2": 6.11}, "clean_slab_in_r²SCAN+rVV10": {"band_edges_from_the_vacuum_on_a_2x2_mesh_through_Gamma_eV": [-6.86, -0.93]}, "other_runs": "Those of the lone adatom, the clean slab and the other references are in this pair's record of two atoms, and each smaller cluster's in its own.", "notes_on_the_results": {"doubts": ["The lone adatom lies 2.0 Å below the slab's highest atom but H, and so in the surface or a hollow of it.", "Under the flat cluster of 2, a slab atom over 4.5 Å away moved by 0.5 Å, so its energy may include a change of the surface itself.", "An atom of the flat cluster of 2 lies 3.0 Å below the slab's highest atom but H, and so in the surface or a hollow of it.", "An atom of the heaped cluster of 2 lies 2.0 Å below the slab's highest atom but H, and so in the surface or a hollow of it.", "Under the flat cluster, a slab atom over 4.5 Å away moved by 0.8 Å, so its energy may include a change of the surface itself.", "An atom of the flat cluster lies 1.6 Å below the slab's highest atom but H, and so in the surface or a hollow of it.", "An atom of the heaped cluster lies 2.0 Å below the slab's highest atom but H, and so in the surface or a hollow of it.", "With 1, 2 and 3 Rh a reacted structure lies lower in r²SCAN+rVV10, so the intact ones that the energies use are only metastable."]}, "run_times": ["relaxations with a learned potential, and not DFT, 4 runs (163 atoms): 1 to 29 s each on one shared H100.", "search for a cluster's structures on the learned potential PET-MAD-S v1.6.0 (163 atoms): 1,683 s on 8 vCPUs (AMD EPYC).", "search for a cluster's structures on the learned potential PET-OMat-S v1.0.0 (163 atoms): 1,431 s on 8 vCPUs (AMD EPYC).", "r²SCAN+rVV10 points of a first look at a cluster, in the DFT code, 12 runs (163 atoms): 187 to 493 s each on 8 vCPUs (AMD EPYC, Intel Xeon).", "r²SCAN+rVV10 points of a first look at a cluster (first steps chosen on PET-MAD-S v1.6.0, corrected to them), in the DFT code, 7 runs (163 atoms): 221 to 963 s each on 8 vCPUs (AMD EPYC, Intel Xeon).", "r²SCAN+rVV10 points of a first look at a cluster (first steps chosen on PET-OMat-S v1.0.0, corrected to them), in the DFT code, 9 runs (163 atoms): 229 to 688 s each on 8 vCPUs (AMD EPYC, Intel Xeon).", "r²SCAN+rVV10 points that relax a cluster, in the DFT code, 3 runs (163 atoms): 245 to 542 s each on 8 vCPUs (Intel Xeon).", "r²SCAN+rVV10 points that relax a cluster (first steps chosen on PET-MAD-S v1.6.0, corrected to them), in the DFT code, 2 runs (163 atoms): 327 to 2,166 s each on 8 vCPUs (AMD EPYC, Intel Xeon).", "r²SCAN+rVV10 points that relax a cluster (first steps chosen on PET-OMat-S v1.0.0, corrected to them), in the DFT code, 4 runs (163 atoms): 565 to 753 s each on 8 vCPUs (AMD EPYC).", "r²SCAN+rVV10 points that relax a cluster, with the search for lower states, in the DFT code, 2 runs (163 atoms): 744 to 864 s each on 16 vCPUs (AMD EPYC).", "r²SCAN+rVV10 points that relax a cluster, with the search for lower states (first steps chosen on PET-OMat-S v1.0.0, corrected to them), in the DFT code (163 atoms): 607 s on 16 vCPUs (AMD EPYC).", "search for a cluster's structures at the lone adatom's depth, on the learned potential PET-MAD-S v1.6.0, 3 runs (163 atoms): 493 to 587 s each on 16 vCPUs (AMD EPYC, Intel Xeon).", "search for a cluster's structures at the lone adatom's depth, on the learned potential PET-OMat-S v1.0.0, 3 runs (163 atoms): 332 to 380 s each on 16 vCPUs (AMD EPYC).", "r²SCAN+rVV10 points of a first look at a cluster (first steps chosen on PET-MAD-S v1.6.0, corrected to them), in the DFT code, 3 runs (163 atoms): 29 to 54 s each on one H100.", "r²SCAN+rVV10 points of a first look at a cluster (first steps chosen on PET-OMat-S v1.0.0, corrected to them), in the DFT code, 4 runs (163 atoms): 22 to 39 s each on one H100.", "r²SCAN+rVV10 points that relax a cluster (first steps chosen on PET-MAD-S v1.6.0, corrected to them), in the DFT code (163 atoms): 41 s on one H100.", "PBEsol points that relax a cluster, with the search for lower states, in the DFT code, 2 runs (163 atoms): 758 to 805 s each on 16 vCPUs (AMD EPYC).", "rev-vdW-DF2 points that relax a cluster, with the search for lower states, in the DFT code, 2 runs (163 atoms): 396 to 809 s each on 16 vCPUs (AMD EPYC, Intel Xeon).", "r²SCAN+rVV10 single points of a cluster lifted off its slab, with the search for lower states, in the DFT code, 2 runs (3 atoms): 348 to 421 s each on 8 vCPUs (AMD EPYC 9755)."]}